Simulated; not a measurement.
{"material": "amorphous Ge₂₂Si₁₀S₆₈", "family": "chalcogenide glasses", "design": {"Ge": 22, "As": 0, "Sb": 0, "Si": 10, "Ga": 0, "chalcogens": {"S": 100}}, "nominal_atomic_percent": {"Ge": 22, "Si": 10, "S": 68.0}, "method": "One small cell of this glass, which a learned potential quenched from the melt. r²SCAN-D3 in the DFT code relaxed the atoms without spin, in a cell whose volume the potential had set, and HSE06 was run on the result. A gap lies between a cell's highest filled and lowest empty levels at Γ. The gap without tail states leaves about four orbitals per hundred atoms out of each band. The formation energy is from the elements' crystals, with no correction. The quench is many orders of magnitude faster than any real melt's, and the glass has no hydrogen or pores, so a deposited film may be denser or lighter. This composition may crystallise or unmix when it is really melted. In tests r²SCAN-D3 lowered the potential's resting cells by 20 to 75 meV/atom, so the potential's structures are approximate.", "check_against_measurements": "None of these values has been checked against measurements.", "atoms_in_the_cell": {"Ge": 17, "S": 54, "Si": 8}, "shows_crystalline_order": false, "formation_energy_ev_per_atom": -0.374, "r2scan_gap_ev": 1.691, "r2scan_gap_without_tail_states_ev": 2.686, "hse06_gap_ev": 2.279, "hse06_gap_without_tail_states_ev": 3.419, "relaxation": {"converged": true, "steps": 22, "energy_change_ev": -0.868, "largest_force_left_ev_per_angstrom": 0.052}, "structure_from_the_learned_potential": {"cubic_cell_side_angstrom": 13.57, "positions_angstrom": {"Ge": [[0.177, 13.551, 9.268], [0.579, 0.72, 12.096], [1.12, 11.997, 6.342], [8.277, 8.652, 12.367], [9.443, 2.758, 13.419], [7.365, 0.038, 9.107], [0.505, 8.672, 7.134], [3.244, 3.897, 8.496], [8.585, 7.321, 9.26], [0.83, 3.522, 3.571], [3.214, 1.703, 3.746], [8.966, 13.339, 12.36], [12.586, 6.486, 4.439], [9.201, 10.919, 1.063], [8.535, 5.333, 12.461], [11.543, 8.698, 0.39], [0.814, 8.584, 1.156]], "S": [[8.758, 12.137, 2.859], [12.279, 9.613, 6.189], [7.683, 6.441, 7.405], [4.654, 2.81, 7.183], [7.388, 10.355, 13.492], [2.375, 1.323, 13.282], [2.828, 8.04, 0.39], [7.267, 2.227, 9.536], [12.747, 0.998, 0.231], [11.773, 12.865, 8.418], [1.755, 0.181, 7.734], [5.061, 9.685, 2.655], [5.138, 13.35, 9.028], [8.784, 5.339, 10.24], [8.222, 13.053, 7.095], [10.546, 12.05, 13.288], [12.669, 4.155, 4.725], [0.205, 7.311, 8.89], [6.103, 2.714, 2.861], [3.771, 2.806, 10.357], [10.484, 8.449, 12.017], [0.053, 1.953, 10.343], [0.696, 12.315, 11.091], [10.775, 1.121, 8.348], [10.57, 8.303, 8.936], [7.256, 8.698, 10.368], [5.52, 8.809, 6.051], [3.553, 6.091, 8.531], [0.779, 4.01, 1.403], [3.936, 0.123, 5.176], [13.225, 10.19, 0.171], [1.513, 9.164, 3.187], [4.481, 1.906, 1.906], [7.535, 7.348, 3.971], [1.414, 7.006, 5.866], [9.866, 1.746, 1.794], [7.391, 3.512, 13.054], [2.803, 3.75, 4.553], [4.079, 6.73, 3.496], [10.49, 4.734, 13.387], [2.814, 12.08, 4.699], [8.964, 9.514, 6.271], [0.997, 1.16, 3.173], [8.306, 12.198, 10.549], [1.109, 3.977, 7.862], [10.064, 1.557, 11.656], [10.121, 9.139, 2.02], [7.193, 0.196, 0.15], [10.927, 6.384, 6.096], [9.565, 0.993, 6.735], [12.856, 6.968, 1.007], [7.074, 1.094, 3.683], [1.977, 10.227, 7.594], [7.485, 6.947, 13.541]], "Si": [[0.872, 1.899, 1.093], [7.494, 8.012, 6.005], [3.368, 8.42, 2.425], [8.21, 0.419, 2.002], [10.674, 8.342, 6.804], [5.56, 8.144, 4.032], [5.209, 1.904, 9.042], [1.537, 6.062, 7.803]]}}, "structure_relaxed_by_dft": {"cubic_cell_side_angstrom": 13.57, "positions_angstrom": {"Ge": [[0.264, 13.537, 9.173], [0.799, 0.603, 11.995], [0.818, 12.158, 5.99], [8.315, 8.559, 12.305], [9.381, 2.686, 13.533], [7.247, 13.516, 8.979], [0.489, 8.886, 7.344], [3.466, 4.211, 8.607], [8.515, 6.977, 9.227], [0.727, 3.578, 3.433], [3.246, 1.962, 3.84], [8.832, 13.252, 12.294], [12.608, 6.503, 4.413], [9.226, 10.839, 1.059], [8.43, 5.189, 12.507], [11.618, 8.681, 0.242], [0.863, 8.674, 1.017]], "S": [[8.784, 11.988, 2.894], [12.132, 9.523, 6.426], [7.401, 6.332, 7.404], [4.757, 3.125, 7.153], [7.42, 10.221, 13.472], [2.572, 1.305, 13.213], [2.909, 8.126, 0.357], [7.439, 2.122, 9.231], [12.948, 0.791, 0.182], [11.812, 12.55, 9.046], [1.366, 0.445, 7.369], [5.035, 9.874, 2.71], [5.01, 13.484, 8.876], [8.365, 5.036, 10.298], [8.126, 12.728, 7.067], [10.458, 12.024, 13.225], [12.472, 4.131, 4.428], [0.483, 7.697, 9.25], [6.184, 2.625, 3.239], [4.152, 3.057, 10.377], [10.513, 8.424, 11.909], [0.07, 1.879, 10.357], [1.232, 12.338, 10.854], [10.685, 0.652, 8.545], [10.677, 7.356, 8.83], [7.45, 8.654, 10.252], [5.537, 9.061, 6.103], [3.756, 6.406, 8.647], [0.893, 3.947, 1.231], [3.858, 0.433, 5.337], [13.255, 10.168, 13.451], [1.469, 9.358, 3.05], [4.549, 2.267, 2.035], [7.425, 7.372, 4.06], [1.338, 7.154, 6.124], [9.799, 1.71, 1.919], [7.301, 3.42, 13.222], [2.553, 3.954, 4.611], [4.011, 6.923, 3.551], [10.459, 4.614, 13.299], [2.866, 12.364, 4.666], [8.942, 9.392, 6.569], [1.1, 1.249, 3.127], [8.068, 12.134, 10.544], [1.272, 4.287, 8.227], [9.954, 1.492, 11.742], [10.309, 9.127, 1.959], [7.156, 0.092, 0.2], [10.611, 6.378, 5.544], [9.74, 0.434, 6.768], [12.932, 7.006, 0.901], [6.896, 0.74, 3.671], [1.784, 10.599, 7.542], [7.515, 6.9, 13.522]], "Si": [[1.024, 1.838, 0.978], [7.399, 8.022, 6.1], [3.366, 8.589, 2.4], [8.207, 0.295, 2.042], [10.618, 8.07, 6.818], [5.519, 8.322, 4.1], [5.323, 2.029, 8.909], [1.684, 6.367, 8.099]]}}, "run_times": ["a learned potential's quench at 0.5 K/ps in LAMMPS, 4 melts to a run, 4 runs (400 atoms): 4,484 to 4,574 s each on 4 vCPUs (Intel Xeon).", "a learned potential's quench of 6 small cells in LAMMPS (81 atoms): 156 s on 4 vCPUs (Intel Xeon).", "r²SCAN-D3 relaxation, 6 runs (79 to 81 atoms): 50 to 421 s each on 16 vCPUs (AMD EPYC, Intel Xeon).", "r²SCAN-D3 single point, 6 runs (79 to 81 atoms): 6 to 12 s each on 16 vCPUs (AMD EPYC, Intel Xeon).", "HSE06 single point, 6 runs (79 to 81 atoms): 27 to 36 s each on 16 vCPUs (AMD EPYC)."]}